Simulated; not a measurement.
{"material": "amorphous Si₄₃Y₃₄Al₂₃ oxide", "family": "silicate, aluminate and oxynitride glasses", "design": {"Al": 23, "Mg": 0, "Sr": 0, "La": 0, "Y": 34, "Sc": 0, "Ta": 0, "Ti": 0, "nitrogen": 0}, "nominal_atomic_percent": {"Si": 15.84, "Y": 12.52, "Al": 8.47, "O": 63.17}, "method": "One small cell of this glass, which a learned potential quenched from the melt. r²SCAN in the DFT code relaxed the atoms without spin, in a cell whose volume the potential had set, and HSE06 was run on the result. A gap lies between a cell's highest filled and lowest empty levels at Γ, so tail and defect states count. The formation energy is from the elements' crystals and O₂ and N₂ molecules, with no correction. The quench is many orders of magnitude faster than any real melt's, and the glass has no hydrogen or pores, so a deposited film may be denser or lighter. This composition may crystallise or unmix when it is really melted.", "check_against_measurements": "None of these values has been checked against measurements.", "atoms_in_the_cell": {"Al": 6, "O": 50, "Si": 13, "Y": 10}, "shows_crystalline_order": false, "formation_energy_ev_per_atom": -3.284, "r2scan_gap_ev": 4.961, "hse06_gap_ev": 6.062, "relaxation": {"converged": true, "steps": 7, "energy_change_ev": -0.092, "largest_force_left_ev_per_angstrom": 0.022}, "structure_from_the_learned_potential": {"cubic_cell_side_angstrom": 10.233, "positions_angstrom": {"Al": [[4.088, 5.435, 4.324], [1.017, 2.755, 1.709], [9.298, 4.827, 5.312], [4.971, 6.813, 6.87], [6.657, 4.333, 3.717], [3.314, 9.299, 0.846]], "O": [[5.575, 6.709, 0.392], [3.283, 7.007, 4.369], [5.286, 5.227, 3.097], [6.412, 0.638, 6.905], [3.898, 0.256, 6.206], [9.845, 3.751, 1.262], [5.917, 5.897, 8.048], [10.125, 9.17, 10.213], [3.621, 0.775, 0.521], [7.6, 4.299, 2.203], [9.348, 3.024, 5.949], [9.677, 9.949, 2.531], [9.494, 5.292, 3.605], [8.602, 1.022, 0.315], [5.864, 2.834, 4.433], [5.718, 1.485, 2.158], [9.607, 0.943, 7.543], [7.09, 7.937, 2.314], [4.049, 2.85, 7.293], [4.825, 5.365, 5.868], [0.333, 3.362, 8.383], [0.953, 7.615, 3.835], [8.766, 8.515, 7.741], [5.558, 4.161, 10.087], [7.819, 5.352, 9.724], [0.999, 4.639, 5.455], [2.558, 6.44, 1.93], [5.742, 0.098, 4.418], [5.21, 9.275, 0.955], [7.897, 2.833, 8.172], [9.496, 6.603, 6.004], [0.842, 2.624, 3.497], [0.897, 1.208, 0.909], [2.779, 8.962, 2.435], [2.282, 1.168, 8.04], [2.999, 4.124, 3.915], [2.131, 2.141, 5.582], [0.967, 7.03, 8.473], [7.91, 1.516, 3.663], [3.293, 7.098, 7.422], [8.755, 9.061, 5.031], [9.37, 6.403, 1.38], [6.135, 1.288, 9.839], [0.702, 8.8, 6.366], [5.538, 8.368, 6.33], [7.353, 8.464, 9.924], [2.8, 8.373, 9.679], [7.485, 4.726, 5.225], [2.442, 3.412, 0.966], [2.976, 5.497, 9.47]], "Si": [[2.545, 6.935, 8.898], [5.202, 0.773, 0.784], [9.426, 2.595, 7.547], [6.224, 5.566, 9.588], [6.388, 8.081, 0.911], [1.745, 3.428, 4.629], [9.127, 4.957, 2.083], [3.17, 1.587, 6.738], [5.445, 9.947, 5.993], [9.367, 8.235, 6.275], [9.85, 0.217, 0.989], [6.319, 1.424, 3.697], [2.37, 7.545, 3.059]], "Y": [[2.374, 3.238, 9.053], [9.191, 7.129, 9.537], [7.609, 3.029, 0.22], [0.981, 9.703, 8.346], [9.099, 7.881, 3.119], [6.111, 3.596, 6.689], [7.664, 0.137, 8.605], [3.909, 4.945, 1.309], [9.66, 0.939, 4.56], [1.592, 6.799, 5.906]]}}, "structure_relaxed_by_dft": {"cubic_cell_side_angstrom": 10.233, "positions_angstrom": {"Al": [[4.106, 5.435, 4.333], [1.015, 2.747, 1.701], [9.304, 4.804, 5.297], [4.986, 6.838, 6.856], [6.659, 4.357, 3.703], [3.329, 9.28, 0.886]], "O": [[5.586, 6.697, 0.415], [3.297, 7.007, 4.403], [5.278, 5.235, 3.087], [6.45, 0.684, 6.833], [3.922, 0.272, 6.206], [9.836, 3.736, 1.252], [5.922, 5.959, 8.062], [10.124, 9.178, 10.208], [3.618, 0.752, 0.549], [7.598, 4.306, 2.19], [9.327, 2.983, 5.943], [9.655, 9.905, 2.535], [9.506, 5.272, 3.601], [8.558, 1.003, 0.346], [5.857, 2.847, 4.407], [5.743, 1.527, 2.114], [9.608, 0.936, 7.596], [7.085, 7.892, 2.347], [4.058, 2.842, 7.286], [4.842, 5.362, 5.882], [0.321, 3.381, 8.35], [0.962, 7.595, 3.839], [8.76, 8.503, 7.753], [5.574, 4.169, 10.071], [7.832, 5.352, 9.704], [0.983, 4.635, 5.468], [2.59, 6.438, 1.953], [5.734, 0.107, 4.372], [5.229, 9.268, 0.987], [7.893, 2.829, 8.17], [9.482, 6.628, 5.951], [0.844, 2.641, 3.495], [0.851, 1.203, 0.922], [2.787, 8.973, 2.474], [2.272, 1.182, 8.035], [3.006, 4.132, 3.935], [2.125, 2.155, 5.603], [0.983, 7.055, 8.464], [7.9, 1.543, 3.629], [3.308, 7.133, 7.422], [8.729, 9.089, 5.061], [9.385, 6.4, 1.398], [6.094, 1.265, 9.802], [0.692, 8.8, 6.366], [5.567, 8.4, 6.317], [7.371, 8.455, 9.951], [2.815, 8.356, 9.717], [7.492, 4.724, 5.22], [2.427, 3.409, 0.94], [2.976, 5.5, 9.451]], "Si": [[2.559, 6.949, 8.891], [5.205, 0.753, 0.778], [9.416, 2.579, 7.541], [6.238, 5.579, 9.588], [6.399, 8.059, 0.943], [1.748, 3.429, 4.636], [9.131, 4.944, 2.078], [3.172, 1.59, 6.741], [5.467, 9.975, 5.955], [9.356, 8.248, 6.286], [9.817, 0.201, 0.999], [6.305, 1.442, 3.669], [2.392, 7.54, 3.086]], "Y": [[2.346, 3.271, 9.02], [9.201, 7.12, 9.56], [7.586, 3.012, 0.224], [0.992, 9.69, 8.353], [9.075, 7.827, 3.182], [6.124, 3.552, 6.679], [7.645, 0.113, 8.599], [3.904, 4.949, 1.3], [9.619, 0.92, 4.527], [1.585, 6.81, 5.897]]}}, "run_times": ["a learned potential's quench at 7 K/ps in LAMMPS, 4 melts to a run, 4 runs (399 to 402 atoms): 2,624 to 2,723 s each on 4 vCPUs (Intel Xeon).", "a learned potential's quench of 6 small cells in LAMMPS (79 atoms): 303 s on 4 vCPUs (AMD EPYC).", "r²SCAN relaxation, 6 runs (79 to 81 atoms): 20 to 76 s each on 16 vCPUs (AMD EPYC, Intel Xeon).", "r²SCAN single point, 6 runs (79 to 81 atoms): 6 to 21 s each on 16 vCPUs (AMD EPYC, Intel Xeon).", "HSE06 single point, 6 runs (79 to 81 atoms): 15 to 29 s each on 16 vCPUs (AMD EPYC, Intel Xeon)."]}